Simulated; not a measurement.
{"formula": "TiNb3Mn8", "space_group": "Cm", "property": "plasma frequency and Fermi velocity", "method": {"name": "r²SCAN", "program": "The DFT code and BoltzTraP2 26.3.1", "known_error": "In our tests on 28 metals, its plasma frequencies missed the measured ones by 13% in the median and were mostly too high, most of all in the magnets Fe and FeSn, at 1.7 and 2.6 times the measured."}, "notes": ["BoltzTraP2 interpolated the bands from 914 irreducible k-points. The sums over the Fermi surface are at 300 K, without spin–orbit coupling. The plasma frequency is Drude's, unscreened. All electrons are taken to have one mean free path λ, which isn't calculated. Correlations that make electrons heavier are left out.", "These are the figures of the magnetic order that is given, and can change much with that order.", "The remaining notes are on the crystal's structure and ground state.", "r²SCAN can give a metal moments that are too large, or that the real one lacks, and can choose the wrong order.", "r²SCAN's large moments on Mn made several metals' volumes over 5% too large in our tests."], "caution": "The crystal's structure or ground state is in some doubt; see the notes after the results.", "values": {"plasma_frequency_eV": 1.54, "rms_fermi_velocity_1e5_m_per_s": 1.41, "resistivity_times_mean_free_path_1e-16_ohm_m2": 32.8, "lowest_plasma_frequency_eV": 1.33, "highest_plasma_frequency_eV": 1.66, "resistivity_times_mean_free_path_along_best_axis_1e-16_ohm_m2": 29.4, "resistivity_times_mean_free_path_along_worst_axis_1e-16_ohm_m2": 42.1, "spin_polarisation_of_current_percent": 17}, "structure": {"cell": {"a": 8.546, "b": 5.044, "c": 8.096, "beta": 90.04}, "sites": [["Ti", "2a", 0, 0, 0], ["Nb", "2a", 0.0016, 0, 0.6267], ["Nb", "2a", 0.3316, 0, 0.1266], ["Nb", "2a", 0.333, 0, 0.4939], ["Mn", "2a", 0.511, 0, 0.8117], ["Mn", "2a", 0.6611, 0, 0.0657], ["Mn", "2a", 0.6663, 0, 0.5602], ["Mn", "2a", 0.856, 0, 0.3109], ["Mn", "4b", 0.0938, 0.2469, 0.313], ["Mn", "4b", 0.2696, 0.246, 0.814]], "relaxed_in": "r²SCAN", "starting_structure": "a guess, made by putting other elements into another crystal's structure, and relaxing or resizing it with learned potentials"}, "ground_state": {"method": "r²SCAN", "program": "dft", "energy_above_hull_meV_per_atom": 33, "magnetic_order": "ferrimagnetic", "kind_of_order_is_decided_in_this_method": false}, "notes_on_the_results": {"notes": ["The plasma frequency is 1.66 eV along a, 1.59 along b and 1.33 along c, with a root mean square of 1.54.", "The resistivity times λ is 29.4 × 10⁻¹⁶ Ω m² along b, 29.7 along a and 42.1 along c, with a harmonic mean of 32.8.", "The mean plasma frequency is 1.17 eV for the majority spin and 0.99 eV for the minority spin, which add in squares. In these sums the two spins have 0.45 and 0.22 states per eV and atom, with root-mean-square velocities of 1.31 and 1.59 × 10⁵ m/s. With one relaxation time, the current's spin polarisation is 17%, in favour of the majority spin.", "The remaining notes are on the crystal's structure and ground state.", "The crystal's relaxation began in space group P3m1 with 12 atoms in the primitive cell, and didn't keep that symmetry.", "The magnetic order is undecided, since the runs disagree on how the lowest states rank.", "Against the structure on which the magnetic orders were first compared, the lowest one's relaxation strains the crystal by up to 3.1% and shifts atoms by up to 0.11 Å."]}, "run_times": {"this_property": ["r²SCAN single point with band energies, 6 runs (12 atoms, 480 k-points, spin-polarised): from 52 s (bands at 124 k-points) to 2.0 min (bands at 457 k-points) on 16 vCPUs (AMD EPYC), summing to 9.4 min.", "BoltzTraP2, band interpolation and Boltzmann transport, 3 runs (12 atoms): from 6 s (16 bands, 124 irreducible k-points) to 9 s (18 bands, 914 irreducible k-points) on 4 vCPUs, summing to 21 s.", "Together these used 2.5 vCPU-hours."]}}